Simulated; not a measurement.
{"formula": "Zr5SnP2", "space_group": "I4/mcm", "property": "plasma frequency and Fermi velocity", "method": {"name": "r²SCAN", "program": "The DFT code and BoltzTraP2 26.3.1", "known_error": "In our tests on 28 metals, its plasma frequencies missed the measured ones by 13% in the median and were mostly too high, most of all in the magnets Fe and FeSn, at 1.7 and 2.6 times the measured."}, "notes": ["BoltzTraP2 interpolated the bands from 1221 irreducible k-points. The sums over the Fermi surface are at 300 K, without spin–orbit coupling. The plasma frequency is Drude's, unscreened. All electrons are taken to have one mean free path λ, which isn't calculated. Correlations that make electrons heavier are left out."], "values": {"plasma_frequency_eV": 2.38, "rms_fermi_velocity_1e5_m_per_s": 2.26, "resistivity_times_mean_free_path_1e-16_ohm_m2": 21.4, "lowest_plasma_frequency_eV": 2.36, "highest_plasma_frequency_eV": 2.42, "resistivity_times_mean_free_path_along_best_axis_1e-16_ohm_m2": 19.9, "resistivity_times_mean_free_path_along_worst_axis_1e-16_ohm_m2": 22.3}, "structure": {"cell": {"a": 7.062, "c": 12.641}, "sites": [["Zr", "4c", 0, 0, 0], ["Zr", "16l", 0.1575, 0.6575, 0.1384], ["Sn", "4a", 0, 0, 0.25], ["P", "8h", 0.3568, 0.8568, 0]], "relaxed_in": "r²SCAN", "starting_structure": "a guess, made by putting other elements into another crystal's structure, and relaxing or resizing it with learned potentials"}, "ground_state": {"method": "r²SCAN", "program": "dft", "energy_above_hull_meV_per_atom": 0, "magnetic_order": "none"}, "notes_on_the_results": {"notes": ["The plasma frequency is 2.36 eV in the ab plane and 2.42 along c, with a root mean square of 2.38. On their own k-mesh, these sums have 0.84 states per eV and atom at the Fermi level.", "The resistivity times λ is 22.3 × 10⁻¹⁶ Ω m² in the ab plane and 19.9 along c, with a harmonic mean of 21.4."]}, "run_times": {"this_property": ["r²SCAN single point with band energies, 9 runs (16 atoms, 144 k-points): from 7 s (bands at 30 k-points) to 69 s (bands at 1,221 k-points) on 16 vCPUs (AMD EPYC), summing to 5.0 min.", "BoltzTraP2, band interpolation and Boltzmann transport, 5 runs (16 atoms, 9 bands): from 3 s (30 irreducible k-points) to 14 s (1,221 irreducible k-points) on 4 vCPUs (AMD EPYC), summing to 28 s.", "Together these used 82 vCPU-minutes."]}}